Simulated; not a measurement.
{"formula": "Ca3SmSb3", "space_group": "Cc", "property": "effective masses", "method": {"name": "r²SCAN+rVV10 without spin–orbit coupling or phonons, as the bare bands' conductivity masses, averaged over each edge's carriers at 300 K", "program": "Our DFT code and BoltzTraP2 26.3.1", "known_error": "We have no test with 4f electrons in the core, and in our tests against HSE06 with spin–orbit coupling, r²SCAN's mean masses were 8% off for the electrons of 12 semiconductors and 13% off for the holes of nine, which were mostly too light."}, "notes": ["A carrier's mass is the harmonic mean over directions.", "The distance to the next band is the least at one k-point, among the states within 0.1 eV of the edge.", "Spin–orbit coupling on its heavy atoms can change the masses markedly.", "Real 4f levels, which are left out, can lie within the gap, and then take the place of a band edge.", "Coordinates of k are in the reciprocal axes of the conventional cell.", "The remaining notes are on the crystal's structure and ground state.", "Sm is calculated as trivalent, with its 4f electrons held in the core, so their moment and levels are left out. Its PAW file is pslibrary's, regenerated with an added f projector that was set by agreement with VASP.", "Sm's empty 4f level may really lie below the conduction band, and narrow the gap.", "Without spin–orbit coupling, a narrow gap in r²SCAN+rVV10 of a compound of Sb, Te, Hg or Tl can be too wide as well as too narrow.", "With spin–orbit coupling a gap in r²SCAN+rVV10 is usually too narrow, so it needn't be nearer the real one than the gap without.", "The ground state's values with spin–orbit coupling are our DFT code's without it, plus the changes that VASP finds in r²SCAN, since our DFT code can't add it with our PAW files that hold 4f electrons in the core."], "caution": "The crystal's structure or ground state is in some doubt; see the notes after the results.", "structure": {"cell": {"a": 9.426, "b": 13.261, "c": 8.18, "beta": 125.12}, "sites": [["Ca", "4a", 0, 0.0007, 0], ["Ca", "4a", 0.101, 0.2484, 0.2128], ["Ca", "4a", 0.3143, 0.1794, 0.8488], ["Sm", "4a", 0.0683, 0.4277, 0.854], ["Sb", "4a", 0.2439, 0.3784, 0.605], ["Sb", "4a", 0.3138, 0.0614, 0.4808], ["Sb", "4a", 0.4291, 0.311, 0.2253]], "relaxed_in": "r²SCAN+rVV10", "starting_structure": "a guess, made by putting other elements into another crystal's structure, and relaxing or resizing it with learned potentials"}, "values": {"electron_mass_mₑ": 1.3, "electron_masses_by_direction_mₑ": {"along b": 1.2, "at 15° from the normal to the bc plane": 1.2, "at 15° from c": 1.9}, "electron_density_of_states_mass_mₑ": 3.8, "effective_density_of_conduction_states_at_300_K_per_cm3": 1.9e+20, "conduction_bottom_at": "near k = (0.24, 0.57, −0.57)", "distance_to_the_next_conduction_band_eV": 0.0, "hole_mass_mₑ": 0.27, "hole_masses_by_direction_mₑ": {"along b": 0.22, "at 2° from the normal to the ab plane": 0.28, "at 2° from a": 0.33}, "hole_density_of_states_mass_mₑ": 0.28, "effective_density_of_valence_states_at_300_K_per_cm3": 3.7e+18, "valence_top_at": "Γ", "distance_to_the_next_valence_band_eV": 0.0}, "ground_state": {"method": "r²SCAN+rVV10", "program": "our DFT code", "energy_above_hull_meV_per_atom": 0, "magnetic_order_without_4f_moments": "none"}, "notes_on_the_results": {"notes": ["The remaining notes are on the crystal's structure and ground state.", "The ground state's band edges weren't searched for again with spin–orbit coupling, so its gap with that may be too wide."]}, "run_times": {"this_property": ["Our DFT code, r²SCAN+rVV10 single point with band energies, 7 runs (14 atoms, 60 k-points): from 17 s (bands at 1 k-point) to 1.8 min (bands at 248 k-points) on 16 vCPUs (Intel Xeon), summing to 7.8 min.", "BoltzTraP2, band interpolation and Boltzmann transport (14 atoms, 7 bands, 780 irreducible k-points): 23 s on 4 vCPUs (AMD EPYC).", "Together these used 2.1 vCPU-hours."]}}